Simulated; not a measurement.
{"formula": "Fr4Rb3F8", "space_group": "C2/m", "property": "Bader charges", "method": {"name": "r²SCAN, with Bader's analysis of the density", "program": "our DFT code", "known_error": "In our tests on over 100 crystals, our DFT code's and VASP's mean charges of an element differed by 0.01 e in the median, and by about 0.3 e at most, in perchlorates, where our DFT code's match a calculation with all the electrons."}, "notes": ["Sites are numbered by element in the order of the structure's list, and are given only where an element's atoms differ by 0.05 e or more.", "A Bader charge is not an oxidation state: in a salt it's usually smaller, and in an alloy it also counts how the atoms share the space.", "Our own script averages the atoms' charges, and gives any maximum of the density on a bond between two like atoms of a non-metal or metalloid to those atoms.", "Electrons between the atoms, as in an electride, count as an atom's unless the density has a maximum there.", "The values leave out spin–orbit coupling.", "The remaining notes are on the crystal's structure and ground state.", "Nearly all the compounds of Fr from which the hull is built are copies of like elements' compounds, so a missing competing phase is likelier than usual.", "Without a U, r²SCAN can turn an insulating oxide or halide with moments into a metal.", "r²SCAN can give a metal moments that are too large, or that the real one lacks, and can choose the wrong order."], "caution": "The crystal's structure or ground state is in some doubt; see the notes after the results.", "values": {"mean_charges_e": {"Fr": 0.95, "Rb": 0.9, "F": -0.81}, "charges_of_unlike_sites_e": {"Fr1": 0.92, "Fr2": 1.0, "Fr3": 0.93, "F1": -0.89, "F2": -0.8, "F3": -0.77, "F4": -0.8}, "mean_basin_volumes_Å3": {"Fr": 38.6, "Rb": 28.1, "F": 18.8}}, "structure": {"cell": {"a": 11.992, "b": 12.025, "c": 8.383, "beta": 135.75}, "sites": [["Fr", "2a", 0, 0, 0], ["Fr", "2d", 0, 0.5, 0.5], ["Fr", "4e", 0.25, 0.25, 0], ["Rb", "2b", 0, 0.5, 0], ["Rb", "4f", 0.25, 0.25, 0.5], ["F", "4g", 0, 0.2559, 0], ["F", "4h", 0, 0.2567, 0.5], ["F", "4i", 0.2779, 0, 0.0306], ["F", "4i", 0.2759, 0, 0.5195]], "relaxed_in": "r²SCAN", "starting_structure": "a guess, made by putting other elements into another crystal's structure, with its cell estimated from like compounds, by learned potentials and a fit to DFT's volumes"}, "ground_state": {"method": "r²SCAN", "program": "our DFT code", "energy_above_hull_meV_per_atom": 72, "magnetic_order": "ferromagnetic", "kind_of_order_is_decided_in_this_method": false}, "notes_on_the_results": {"notes": ["The basins leave out 8% of the cell, where the density is under 0.001 electrons per bohr³.", "The remaining notes are on the crystal's structure and ground state.", "The magnetic order is undecided, since the lowest states are too close to rank with confidence."]}, "run_times": {"this_property": ["Our DFT code, r²SCAN single point with Bader charges (15 atoms, 6×6×6 k-mesh, spin-polarised): 95 s on 16 vCPUs (Intel Xeon)."]}}